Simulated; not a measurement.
{"material": "P4₂/mnm MgF₂(110) on Pnnm PtO₂(110)", "family": "junctions of semiconductors and insulators", "design": {"substrate": "PtO2", "film": "MgF2", "fit": 1}, "method": "One abrupt interface between two stoichiometric slabs in vacuum, at 0 K, with the film strained to the substrate. Indices are on the axes of each space group's standard setting. Each crystal was relaxed beforehand in r²SCAN+rVV10 in VASP. The learned potential PET-MAD ranked its faces and endings, and with D3 chose the arrangement, and but for magnetic metals and some other magnets set the film's thinning and inner displacements and each slab's far face, which DFT holds as they are. r²SCAN+rVV10 in our DFT code (PAW, 480 eV, dipole correction) relaxed up to 6 Å on each side of the interface, and the same atoms of each slab alone, for up to three pairs of endings. The values are those of the pair with the highest work of separation less the cost of its two cuts, which is the potential's less what the bare slabs gain in DFT. Band edges are those of the unstrained bulk crystals in HSE06, plus any spin–orbit shift from r²SCAN in VASP, lined up by the atoms' potentials in each slab's middle, and followed to the interface along any field there.", "check_against_measurements": {"summary": "The valence offsets were compared with published measurements on 103 pairs, whatever face was measured, and the conduction offsets on 40, many of them derived from measured gaps. They were 0.91 and 0.93 eV off (root mean square). Half of the valence offsets were within 0.38 eV, but 19 missed by over 1 eV, and the worst by 3.9 eV. Sorted afterwards, those with a face that is said to be made neutral by a partly filled plane, or with a warning of a field, did no better than predicting no change, and those with a gap of over 6 eV were about 1.2 eV off. The work and the dipole are unchecked. About a fifth of the library was added after this comparison: most of its magnets, ordered alloys and semimetals, every crystal of over 24 atoms, and those with Pr, Nd or a noble gas.", "properties": {"valence offset": {"bar": "missed, with a mean error in a change of 0.92 eV, against a bar of 0.35 and 1.76 for predicting no change", "least_change_taken_as_resolved": "0.95 eV"}, "conduction offset": {"bar": "missed, with a mean error in a change of 0.70 eV, against a bar of 0.35 and 1.42 for predicting no change", "least_change_taken_as_resolved": "0.95 eV"}}}, "warnings": ["Nothing tests how far the two crystals would react in time, or whether this interface could be grown. Other faces, endings or oxygen contents can give very different values."], "caution": "Some of these results are doubtful; see the notes after them.", "substrate": {"formula": "PtO2", "space_group": "Pnnm", "lattice_lengths_A": [4.501, 4.525, 3.154], "face": "(110)", "cells_in_the_ending": 1, "outer_planes_before_relaxing": "O, O at 0.9 Å, Pt₂ at 1.2 Å, O at 1.5 Å", "on_the_relaxed_bare_face": "each element's outermost atom lies at a depth of 0.0 Å for O and 1.2 Å for Pt", "hse06_gap_eV": 2.11, "r2scan_rvv10_gap_without_spin_orbit_coupling_eV": 0.87, "spin_orbit_coupling_included": true, "bare_ionisation_energy_eV": 8.43, "bare_electron_affinity_eV": 6.32}, "film": {"formula": "MgF2", "space_group": "P4_2/mnm", "lattice_lengths_A": [4.586, 4.586, 3.027], "face": "(110)", "cells_in_the_ending": 1, "outer_planes_before_relaxing": "F, Mg₂F₂ at 1.3 Å, F at 2.6 Å", "on_the_relaxed_bare_face": "each element's outermost atom lies at a depth of 0.0 Å for F and 1.1 Å for Mg", "note": "The lattice lengths are the unstrained crystal's, and the bare levels the strained film's.", "hse06_gap_eV": 9.63, "r2scan_rvv10_gap_without_spin_orbit_coupling_eV": 8.14, "spin_orbit_coupling_included": false, "bare_ionisation_energy_eV": 11.14, "bare_electron_affinity_eV": 1.51}, "fit": "1 cell of MgF₂(110) on 1 of PtO₂(110), with [001] along [001], in 20.1 Å² and 78 atoms; the film is strained by +4.2% and −1.6% in the plane and −1.0% along its normal", "values": {"valence_offset_eV": -3.4, "conduction_offset_eV": 4.12, "work_of_separation_J_per_m2": 2.09, "shortest_distance_across_A": 2.0, "interface_dipole_eV": -0.7, "alignment": "straddling (type I), with the lower conduction edge in PtO₂ and the higher valence edge in PtO₂"}, "standard_errors": {}, "definitions": {"valence_offset_eV": "The film's valence edge less the substrate's.", "conduction_offset_eV": "The film's conduction edge less the substrate's.", "work_of_separation_J_per_m2": "The energy to part the interface into two relaxed slabs, with the film still strained.", "shortest_distance_across_A": "The shortest distance between an atom of the substrate and one of the film.", "interface_dipole_eV": "How far joining raises the film's levels against the substrate's, from where a common vacuum level puts them."}, "search": ["the learned potential PET-MAD, with D3's dispersion, relaxed 32 placings, and has a work of separation of 1.94 J/m² for this one", "PtO₂ ends, before relaxing and in one cell of its face, in O, O at 0.9 Å, Pt₂ at 1.2 Å, O at 1.5 Å", "MgF₂ ends, before relaxing and in one cell of its face, in F, Mg₂F₂ at 1.3 Å, F at 2.6 Å"], "other_endings": [], "bonding": "shortest distance across 2.00 Å (Mg–O, the film's atom first); contacts within 1.17 times their covalent radii and 0.7 Å of both atoms' shortest: Mg–O 5.0 per nm² at 2.00 Å, F–Pt 5.0 per nm² at 2.05 Å", "structure": {"cell_A": [[3.154, 0.0, 0.0], [0.0, 6.383, 0.0], [0.0, 0.0, 56.0]], "symbols": "O O Pt Pt O O O O Pt Pt O O O O Pt Pt O O O O Pt Pt O O O O Pt Pt O O O O Pt Pt O O O O Pt Pt O O F Mg Mg F F F F Mg Mg F F F F Mg Mg F F F F Mg Mg F F F F Mg Mg F F F F Mg Mg F F F", "substrate_atoms": 42, "positions_from_the_learned_potential_A": [[3.15, 3.17, 7.51], [1.58, 5.24, 8.43], [3.15, 0.07, 8.71], [1.57, 3.27, 8.71], [1.57, 1.29, 8.72], [3.15, 3.43, 9.97], [0.0, 6.04, 10.7], [1.58, 1.91, 11.6], [3.15, 3.13, 11.92], [1.58, 6.32, 11.92], [1.58, 4.34, 12.23], [0.0, 0.24, 13.13], [0.0, 2.8, 13.9], [1.58, 5.1, 14.79], [0.0, 6.32, 15.11], [1.58, 3.12, 15.11], [1.58, 1.15, 15.43], [0.0, 3.45, 16.32], [0.0, 6.01, 17.09], [1.58, 1.93, 17.99], [0.0, 3.14, 18.3], [1.58, 6.33, 18.3], [1.58, 4.35, 18.62], [0.0, 0.28, 19.52], [0.0, 2.83, 20.29], [1.58, 5.14, 21.18], [0.0, 6.35, 21.5], [1.58, 3.16, 21.5], [1.58, 1.18, 21.82], [0.0, 3.48, 22.71], [0.0, 6.04, 23.48], [1.58, 1.94, 24.39], [3.15, 3.15, 24.68], [1.58, 6.34, 24.69], [1.58, 4.37, 24.97], [3.15, 0.27, 25.91], [3.15, 2.85, 26.63], [1.58, 5.09, 27.57], [3.15, 6.31, 27.83], [1.57, 3.11, 27.86], [1.57, 1.14, 28.2], [3.15, 3.26, 29.09], [3.15, 3.05, 48.49], [3.15, 6.24, 47.11], [1.57, 3.05, 47.38], [1.58, 1.06, 47.32], [1.58, 5.04, 47.31], [3.15, 3.05, 45.97], [3.15, 6.25, 45.21], [3.15, 3.05, 44.01], [1.57, 6.24, 43.93], [1.57, 4.31, 43.98], [1.58, 1.8, 43.97], [3.15, 6.24, 42.71], [3.15, 3.05, 42.01], [3.15, 6.24, 40.76], [1.57, 3.05, 40.76], [1.57, 1.11, 40.76], [1.57, 4.99, 40.75], [3.15, 3.05, 39.5], [3.15, 6.25, 38.8], [3.15, 3.05, 37.54], [1.57, 6.24, 37.54], [1.57, 4.3, 37.55], [1.57, 1.8, 37.54], [3.15, 6.24, 36.29], [3.15, 3.05, 35.59], [3.15, 6.24, 34.34], [1.57, 3.05, 34.31], [1.57, 1.11, 34.34], [1.57, 4.99, 34.32], [3.15, 3.03, 33.06], [3.15, 6.28, 32.38], [3.15, 3.07, 31.07], [1.58, 6.25, 31.16], [1.57, 4.32, 31.2], [1.58, 1.79, 31.1], [3.15, 6.12, 29.88]], "relaxed_positions_A": [[3.15, 3.17, 7.51], [1.58, 5.24, 8.43], [3.15, 0.07, 8.71], [1.57, 3.27, 8.71], [1.57, 1.29, 8.72], [3.15, 3.43, 9.97], [0.0, 6.04, 10.7], [1.58, 1.91, 11.6], [3.15, 3.13, 11.92], [1.58, 6.32, 11.92], [1.58, 4.34, 12.23], [0.0, 0.24, 13.13], [0.0, 2.8, 13.9], [1.58, 5.1, 14.79], [0.0, 6.32, 15.11], [1.58, 3.12, 15.11], [1.58, 1.15, 15.43], [0.0, 3.45, 16.32], [0.0, 6.01, 17.09], [1.58, 1.93, 17.99], [0.0, 3.14, 18.3], [1.58, 6.33, 18.3], [1.58, 4.35, 18.62], [0.0, 0.28, 19.52], [0.0, 2.83, 20.29], [1.58, 5.14, 21.18], [0.0, 6.35, 21.5], [1.58, 3.16, 21.5], [1.58, 1.18, 21.82], [0.0, 3.48, 22.71], [0.0, 6.04, 23.48], [1.58, 1.94, 24.38], [3.15, 3.15, 24.68], [1.58, 6.34, 24.69], [1.58, 4.36, 24.98], [3.15, 0.27, 25.9], [3.15, 2.84, 26.64], [1.58, 5.12, 27.55], [3.15, 6.34, 27.83], [1.58, 3.14, 27.86], [1.58, 1.17, 28.19], [3.15, 3.32, 29.09], [3.15, 3.06, 48.49], [3.15, 6.25, 47.11], [1.58, 3.06, 47.38], [1.58, 1.06, 47.32], [1.58, 5.05, 47.32], [3.15, 3.05, 45.98], [3.15, 6.25, 45.21], [3.15, 3.06, 44.02], [1.58, 6.25, 43.94], [1.58, 4.31, 43.99], [1.58, 1.8, 43.98], [3.15, 6.25, 42.72], [3.15, 3.06, 42.02], [3.15, 6.25, 40.76], [1.58, 3.06, 40.76], [1.57, 1.12, 40.76], [1.58, 5.0, 40.76], [3.15, 3.05, 39.5], [3.15, 6.25, 38.81], [3.15, 3.06, 37.55], [1.58, 6.25, 37.55], [1.57, 4.31, 37.55], [1.58, 1.81, 37.55], [3.15, 6.25, 36.29], [3.15, 3.06, 35.6], [3.15, 6.25, 34.34], [1.58, 3.05, 34.31], [1.58, 1.11, 34.35], [1.58, 5.0, 34.32], [3.15, 3.03, 33.06], [3.15, 6.29, 32.38], [3.15, 3.09, 31.07], [1.58, 6.26, 31.16], [1.58, 4.33, 31.2], [1.58, 1.82, 31.09], [3.15, 6.16, 29.87]], "largest_force_eV_per_A": 0.049}, "notes_on_the_results": {"warnings": ["Alone, the slab of PtO₂ has states deep in its gap, as a face that isn't fully reconstructed does. Its bare levels, the dipole and the work may therefore be far from a real surface's, and so may the line-up where the crystals hardly bond.", "The joined cell has next to no gap in r²SCAN, so the offsets depend on how the states there are filled."]}, "run_times": ["structure search with the learned potential PET-MAD and D3 (78 atoms): 261 s on 16 vCPUs (AMD EPYC).", "r²SCAN+rVV10 potentials and edges of a bulk crystal in our DFT code, 2 runs (6 atoms): 3 to 5 s each on 16 vCPUs (AMD EPYC).", "HSE06 band edges of a bulk crystal in our DFT code, 2 runs (6 atoms): 5 to 6 s each on 16 vCPUs (AMD EPYC, Intel Xeon).", "r²SCAN+rVV10 relaxation of a slab in our DFT code, 3 runs (36 to 78 atoms): 29 to 656 s each on 16 vCPUs (AMD EPYC, Intel Xeon).", "r²SCAN+rVV10 single point of a slab in our DFT code, 3 runs (36 to 78 atoms): 12 to 73 s each on 16 vCPUs (AMD EPYC)."]}